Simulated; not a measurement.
{"material": "Pmc2₁ AlGaN₂(100) [wurtzite (11-20)] on P2/c GdTaO₄(001)", "family": "junctions of semiconductors and insulators", "design": {"substrate": "GdTaO4", "film": "AlGaN2", "fit": 1}, "method": "One abrupt interface between two stoichiometric slabs in vacuum, at 0 K, with the film strained to the substrate. Indices are on the axes of each space group's standard setting. Each crystal was relaxed beforehand in r²SCAN+rVV10 in VASP. The learned potential PET-MAD ranked its faces and endings, and with D3 chose the arrangement, and but for magnetic metals and some other magnets set the film's thinning and inner displacements and each slab's far face, which DFT holds as they are. r²SCAN+rVV10 in our DFT code (PAW, 480 eV, dipole correction) relaxed up to 6 Å on each side of the interface, and the same atoms of each slab alone, for up to three pairs of endings. The values are those of the pair with the highest work of separation less the cost of its two cuts, which is the potential's less what the bare slabs gain in DFT. Band edges are those of the unstrained bulk crystals in HSE06, plus any spin–orbit shift from r²SCAN in VASP, lined up by the atoms' potentials in each slab's middle, and followed to the interface along any field there.", "check_against_measurements": {"summary": "The valence offsets were compared with published measurements on 103 pairs, whatever face was measured, and the conduction offsets on 40, many of them derived from measured gaps. They were 0.91 and 0.93 eV off (root mean square). Half of the valence offsets were within 0.38 eV, but 19 missed by over 1 eV, and the worst by 3.9 eV. Sorted afterwards, those with a face that is said to be made neutral by a partly filled plane, or with a warning of a field, did no better than predicting no change, and those with a gap of over 6 eV were about 1.2 eV off. The work and the dipole are unchecked. About a fifth of the library was added after this comparison: most of its magnets, ordered alloys and semimetals, every crystal of over 24 atoms, and those with Pr, Nd or a noble gas.", "properties": {"valence offset": {"bar": "missed, with a mean error in a change of 0.92 eV, against a bar of 0.35 and 1.76 for predicting no change", "least_change_taken_as_resolved": "0.95 eV"}, "conduction offset": {"bar": "missed, with a mean error in a change of 0.70 eV, against a bar of 0.35 and 1.42 for predicting no change", "least_change_taken_as_resolved": "0.95 eV"}}}, "known_limit": "Where our DFT code holds a lanthanide's 4f shell in the core, it uses pslibrary's PAW files with an added f projector. That projector was set by agreement with VASP, so a repeat in VASP isn't wholly independent.", "warnings": ["Under this face, AlGaN₂'s ordered cell has planes with unlike shares of Ga and Al, where a random alloy's are alike. So its bare levels and the values belong to this ordering and ending, and needn't be the alloy's.", "The 4f electrons of Gd are held in the core, as for a trivalent atom, by pslibrary's PAW files with an added f projector that was set by agreement with VASP.", "AlGaN₂ is a small ordered cell, which stands for a crystal whose mixed atoms are usually disordered. Its gap and band edges may differ from a random one's by a few tenths of an eV.", "Nothing tests how far the two crystals would react in time, or whether this interface could be grown. Other faces, endings or oxygen contents can give very different values."], "caution": "Some of these results are doubtful; see the notes after them.", "substrate": {"formula": "GdTaO4", "space_group": "P2/c", "lattice_lengths_A": [5.141, 5.462, 5.326], "face": "(001)", "cells_in_the_ending": 1, "outer_planes_before_relaxing": "O, O at 0.5 Å, GdTa at 1.3 Å, O at 2.1 Å (the cut goes through a plane of O₂, and leaves it partly filled, with O)", "on_the_relaxed_bare_face": "each element's outermost atom lies at a depth of 0.0 Å for O, 1.1 Å for Gd and 1.1 Å for Ta", "hse06_gap_eV": 5.6, "r2scan_rvv10_gap_without_spin_orbit_coupling_eV": 4.54, "spin_orbit_coupling_included": true, "bare_ionisation_energy_eV": 8.46, "bare_electron_affinity_eV": 2.85}, "film": {"formula": "AlGaN2", "space_group": "Pmc2_1", "lattice_lengths_A": [3.141, 5.435, 5.088], "face": "(100)", "cells_in_the_ending": 1, "outer_planes_before_relaxing": "Al₂N₂, Ga₂N₂ at 1.6 Å", "on_the_relaxed_bare_face": "each element's outermost atom lies at a depth of 0.0 Å for N, 0.2 Å for Al and 1.5 Å for Ga", "note": "The lattice lengths are the unstrained crystal's, and the bare levels the strained film's.", "hse06_gap_eV": 4.39, "r2scan_rvv10_gap_without_spin_orbit_coupling_eV": 3.55, "spin_orbit_coupling_included": true, "bare_ionisation_energy_eV": 6.72, "bare_electron_affinity_eV": 2.33}, "fit": "1 cell of AlGaN₂(100) on 1 of GdTaO₄(001), with [001] along [100], in 28.1 Å² and 90 atoms; the film is strained by +1.1% and +0.5% in the plane and −0.3% along its normal", "values": {"valence_offset_eV": 1.16, "conduction_offset_eV": -0.06, "work_of_separation_J_per_m2": 3.13, "shortest_distance_across_A": 1.78, "interface_dipole_eV": -0.58, "alignment": "between types I and II, as the two conduction edges are nearly level"}, "standard_errors": {}, "definitions": {"valence_offset_eV": "The film's valence edge less the substrate's.", "conduction_offset_eV": "The film's conduction edge less the substrate's.", "work_of_separation_J_per_m2": "The energy to part the interface into two relaxed slabs, with the film still strained.", "shortest_distance_across_A": "The shortest distance between an atom of the substrate and one of the film.", "interface_dipole_eV": "How far joining raises the film's levels against the substrate's, from where a common vacuum level puts them."}, "search": ["the learned potential PET-MAD, with D3's dispersion, relaxed 32 placings of 2 pairs of endings, and has a work of separation of 3.14 J/m² for this one", "GdTaO₄ ends, before relaxing and in one cell of its face, in O, O at 0.5 Å, GdTa at 1.3 Å, O at 2.1 Å (the cut goes through a plane of O₂, and leaves it partly filled, with O)", "AlGaN₂ ends, before relaxing and in one cell of its face, in Al₂N₂, Ga₂N₂ at 1.6 Å", "AlGaN₂'s indices are on its ordered cell's axes, and its (100) is the (11-20) face of its parent wurtzite", "the potential has no spin, and was given Y in place of Gd"], "other_endings": ["in the same DFT with AlGaN₂ ending in Ga₂N₂, Al₂N₂ at 1.6 Å, which ranks 0.72 J/m² behind: valence offset +0.82 eV, conduction offset −0.39 eV, dipole −0.62 eV and work of separation 2.40 J/m², with a bare ionisation energy of 7.01 eV for AlGaN₂ and Ga–O nearest across (its joined cell's furthest atom, of O, moved 1.31 Å; less sure, for a rearranged joined cell)"], "bonding": "shortest distance across 1.78 Å (Al–O, the film's atom first); contacts within 1.17 times their covalent radii and 0.7 Å of both atoms' shortest: Al–O 7.1 per nm² at 1.78–1.81 Å, N–Ta 3.6 per nm² at 2.17 Å, N–Gd 3.6 per nm² at 2.37 Å", "structure": {"cell_A": [[5.141, 0.0, 0.0], [0.0, 5.462, 0.0], [0.0, 0.0, 50.4]], "symbols": "O O Gd Ta O O O O Gd Ta O O O O Gd Ta O O O O Gd Ta O O O O Gd Ta O O O O Gd Ta O O O O Gd Ta O O Ga Ga N N Al Al N N Ga Ga N N Al Al N N Ga Ga N N Al Al N N Ga Ga N N Al Al N N Ga Ga N N Al Al N N Ga Ga N N Al Al N N", "substrate_atoms": 42, "positions_from_the_learned_potential_A": [[0.25, 2.74, 7.16], [3.38, 5.14, 7.34], [1.88, 1.29, 8.25], [4.48, 3.94, 8.2], [0.67, 5.08, 8.95], [3.16, 2.97, 9.29], [0.49, 2.45, 9.76], [3.1, 0.41, 10.02], [1.69, 4.16, 10.84], [4.28, 1.62, 10.85], [0.29, 0.4, 11.65], [2.93, 2.41, 12.06], [0.17, 3.02, 12.26], [2.78, 5.01, 12.69], [1.39, 1.28, 13.47], [3.96, 3.79, 13.47], [0.0, 5.01, 14.25], [2.63, 3.07, 14.75], [4.99, 2.39, 14.84], [2.47, 0.46, 15.33], [1.08, 4.18, 16.11], [3.65, 1.68, 16.11], [4.84, 0.46, 16.9], [2.32, 2.39, 17.39], [4.68, 3.07, 17.48], [2.16, 5.01, 17.98], [0.77, 1.28, 18.76], [3.34, 3.79, 18.76], [4.53, 5.01, 19.54], [1.99, 3.08, 20.01], [4.35, 2.34, 20.07], [1.81, 0.48, 20.65], [0.49, 4.24, 21.42], [3.04, 1.7, 21.37], [4.19, 0.48, 22.27], [1.62, 2.52, 22.56], [3.96, 3.12, 22.57], [1.59, 4.98, 23.38], [0.2, 1.44, 23.92], [2.72, 3.61, 24.1], [4.57, 3.57, 24.84], [2.3, 1.89, 24.87], [2.98, 3.34, 43.07], [0.41, 1.87, 43.07], [4.79, 3.54, 43.24], [2.22, 1.66, 43.24], [0.28, 4.45, 41.75], [2.85, 0.75, 41.75], [2.18, 4.46, 41.73], [4.75, 0.74, 41.73], [2.86, 3.51, 40.13], [0.29, 1.69, 40.13], [4.83, 3.56, 40.16], [2.26, 1.65, 40.16], [0.29, 4.43, 38.59], [2.86, 0.78, 38.59], [2.19, 4.47, 38.59], [4.76, 0.74, 38.59], [2.86, 3.52, 37.03], [0.29, 1.69, 37.03], [4.83, 3.54, 37.03], [2.26, 1.66, 37.03], [0.28, 4.43, 35.46], [2.86, 0.78, 35.46], [2.19, 4.46, 35.46], [4.76, 0.74, 35.46], [2.86, 3.52, 33.9], [0.29, 1.69, 33.9], [4.83, 3.54, 33.9], [2.26, 1.66, 33.9], [0.28, 4.43, 32.33], [2.86, 0.78, 32.33], [2.19, 4.46, 32.33], [4.76, 0.74, 32.33], [2.85, 3.52, 30.76], [0.28, 1.69, 30.77], [4.82, 3.54, 30.78], [2.25, 1.66, 30.78], [0.28, 4.43, 29.23], [2.85, 0.78, 29.23], [2.19, 4.47, 29.19], [4.76, 0.74, 29.21], [2.85, 3.52, 27.61], [0.27, 1.68, 27.62], [4.82, 3.53, 27.69], [2.24, 1.67, 27.68], [0.25, 4.45, 26.16], [2.87, 0.78, 26.17], [2.17, 4.48, 25.99], [4.74, 0.72, 26.07]], "relaxed_positions_A": [[0.25, 2.74, 7.16], [3.38, 5.14, 7.34], [1.88, 1.29, 8.25], [4.48, 3.94, 8.2], [0.67, 5.08, 8.95], [3.16, 2.97, 9.29], [0.49, 2.45, 9.76], [3.1, 0.41, 10.02], [1.69, 4.16, 10.84], [4.28, 1.62, 10.85], [0.29, 0.4, 11.65], [2.93, 2.41, 12.06], [0.17, 3.02, 12.26], [2.78, 5.01, 12.69], [1.39, 1.28, 13.47], [3.96, 3.79, 13.47], [0.0, 5.01, 14.25], [2.63, 3.07, 14.75], [4.99, 2.39, 14.84], [2.47, 0.46, 15.33], [1.08, 4.18, 16.11], [3.65, 1.68, 16.11], [4.84, 0.46, 16.9], [2.32, 2.39, 17.39], [4.68, 3.07, 17.48], [2.16, 5.01, 17.98], [0.77, 1.28, 18.76], [3.34, 3.79, 18.76], [4.53, 5.01, 19.54], [2.0, 3.08, 20.02], [4.36, 2.36, 20.1], [1.81, 0.48, 20.67], [0.48, 4.22, 21.44], [3.04, 1.71, 21.39], [4.17, 0.45, 22.27], [1.63, 2.51, 22.59], [3.97, 3.06, 22.64], [1.6, 4.97, 23.42], [0.17, 1.42, 23.95], [2.71, 3.61, 24.15], [4.56, 3.62, 24.88], [2.29, 1.89, 24.92], [2.96, 3.35, 43.14], [0.39, 1.87, 43.14], [4.77, 3.55, 43.32], [2.2, 1.67, 43.32], [0.27, 4.46, 41.83], [2.84, 0.76, 41.83], [2.17, 4.47, 41.8], [4.74, 0.75, 41.8], [2.85, 3.52, 40.21], [0.28, 1.7, 40.21], [4.82, 3.57, 40.23], [2.25, 1.66, 40.23], [0.27, 4.44, 38.66], [2.85, 0.78, 38.66], [2.18, 4.48, 38.66], [4.75, 0.75, 38.66], [2.85, 3.53, 37.1], [0.28, 1.7, 37.1], [4.82, 3.55, 37.1], [2.25, 1.67, 37.1], [0.27, 4.44, 35.54], [2.84, 0.79, 35.54], [2.17, 4.47, 35.54], [4.74, 0.75, 35.54], [2.85, 3.53, 33.97], [0.28, 1.7, 33.97], [4.82, 3.55, 33.97], [2.25, 1.67, 33.97], [0.27, 4.44, 32.41], [2.84, 0.79, 32.41], [2.17, 4.47, 32.41], [4.74, 0.75, 32.41], [2.84, 3.53, 30.83], [0.27, 1.7, 30.84], [4.81, 3.55, 30.85], [2.24, 1.67, 30.85], [0.27, 4.44, 29.29], [2.84, 0.79, 29.3], [2.17, 4.47, 29.26], [4.74, 0.75, 29.28], [2.84, 3.53, 27.67], [0.26, 1.69, 27.69], [4.81, 3.54, 27.75], [2.23, 1.68, 27.75], [0.23, 4.46, 26.22], [2.85, 0.79, 26.24], [2.15, 4.48, 26.06], [4.72, 0.73, 26.15]], "largest_force_eV_per_A": 0.028}, "notes_on_the_results": {"warnings": ["GdTaO₄'s bare levels, and so the dipole, are those of its partly filled plane, and may be far from a real surface's. So may the line-up, where the crystals hardly bond.", "The joined cell has rearranged, moving an atom of O in GdTaO₄ by 1.5 Å, and another search could end elsewhere."]}, "run_times": ["structure search with the learned potential PET-MAD and D3 (90 atoms): 221 s on 16 vCPUs (AMD EPYC).", "r²SCAN+rVV10 potentials and edges of a bulk crystal in our DFT code (12 atoms): 5 s on 16 vCPUs (AMD EPYC).", "HSE06 band edges of a bulk crystal in our DFT code (12 atoms): 31 s on 16 vCPUs (AMD EPYC).", "r²SCAN+rVV10 potentials and edges of a bulk crystal in our DFT code (8 atoms): 5 s on 16 vCPUs (AMD EPYC).", "HSE06 band edges of a bulk crystal in our DFT code (8 atoms): 7 s on 16 vCPUs (AMD EPYC).", "r²SCAN+rVV10 relaxation of a slab in our DFT code, 3 runs (42 to 90 atoms): 166 to 590 s each on 16 vCPUs (Intel Xeon).", "r²SCAN+rVV10 single point of a slab in our DFT code, 3 runs (42 to 90 atoms): 24 to 231 s each on 16 vCPUs (AMD EPYC, Intel Xeon).", "r²SCAN+rVV10 relaxation of a slab in our DFT code, 2 runs (48 atoms): 59 to 60 s each on 16 vCPUs (Intel Xeon).", "r²SCAN+rVV10 single point of a slab in our DFT code, 2 runs (48 atoms): 25 to 34 s each on 16 vCPUs (Intel Xeon)."]}